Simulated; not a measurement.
{"material": "F-43m SiGe(110) on F-43m TbNiSb(110)", "family": "junctions of semiconductors and insulators", "design": {"substrate": "TbNiSb", "film": "SiGe", "fit": 1}, "method": "One abrupt interface between two stoichiometric slabs in vacuum, at 0 K, with the film strained to the substrate. Indices are on the axes of each space group's standard setting. Each crystal was relaxed beforehand in r²SCAN+rVV10 in VASP. The learned potential PET-MAD ranked its faces and endings, and with D3 chose the arrangement, and but for magnetic metals and some other magnets set the film's thinning and inner displacements and each slab's far face, which DFT holds as they are. r²SCAN+rVV10 in our DFT code (PAW, 480 eV, dipole correction) relaxed up to 6 Å on each side of the interface, and the same atoms of each slab alone, for up to three pairs of endings. The values are those of the pair with the highest work of separation less the cost of its two cuts, which is the potential's less what the bare slabs gain in DFT. Band edges are those of the unstrained bulk crystals in HSE06, plus any spin–orbit shift from r²SCAN in VASP, lined up by the atoms' potentials in each slab's middle, and followed to the interface along any field there.", "check_against_measurements": {"summary": "The valence offsets were compared with published measurements on 103 pairs, whatever face was measured, and the conduction offsets on 40, many of them derived from measured gaps. They were 0.91 and 0.93 eV off (root mean square). Half of the valence offsets were within 0.38 eV, but 19 missed by over 1 eV, and the worst by 3.9 eV. Sorted afterwards, those with a face that is said to be made neutral by a partly filled plane, or with a warning of a field, did no better than predicting no change, and those with a gap of over 6 eV were about 1.2 eV off. The work and the dipole are unchecked. About a fifth of the library was added after this comparison: most of its magnets, ordered alloys and semimetals, every crystal of over 24 atoms, and those with Pr, Nd or a noble gas.", "properties": {"valence offset": {"bar": "missed, with a mean error in a change of 0.92 eV, against a bar of 0.35 and 1.76 for predicting no change", "least_change_taken_as_resolved": "0.95 eV"}, "conduction offset": {"bar": "missed, with a mean error in a change of 0.70 eV, against a bar of 0.35 and 1.42 for predicting no change", "least_change_taken_as_resolved": "0.95 eV"}}}, "known_limit": "Where our DFT code holds a lanthanide's 4f shell in the core, it uses pslibrary's PAW files with an added f projector. That projector was set by agreement with VASP, so a repeat in VASP isn't wholly independent. Our DFT code often warns that a k-mesh, which is shifted off Γ, lacks the crystal's symmetry. For 107 bulk crystals with that warning, the HSE06 gaps were within 0.1 eV of VASP's. Its effect on the slabs is untested.", "warnings": ["The 4f electrons of Tb are held in the core, as for a trivalent atom, by pslibrary's PAW files with an added f projector that was set by agreement with VASP.", "Nothing tests how far the two crystals would react in time, or whether this interface could be grown. Other faces, endings or oxygen contents can give very different values."], "caution": "Some of these results are doubtful; see the notes after them.", "substrate": {"formula": "TbNiSb", "space_group": "F-43m", "lattice_lengths_A": [6.316, 6.316, 6.316], "face": "(110)", "cells_in_the_ending": 1, "outer_planes_before_relaxing": "TbNiSb, TbNiSb at 2.2 Å", "on_the_relaxed_bare_face": "each element's outermost atom lies at a depth of 0.0 Å for Sb, 0.1 Å for Tb and 0.3 Å for Ni", "hse06_gap_eV": 0.45, "r2scan_rvv10_gap_without_spin_orbit_coupling_eV": 0.43, "spin_orbit_coupling_included": true, "bare_ionisation_energy_eV": 3.84, "bare_electron_affinity_eV": 3.4}, "film": {"formula": "SiGe", "space_group": "F-43m", "lattice_lengths_A": [5.53, 5.53, 5.53], "face": "(110)", "cells_in_the_ending": 1, "outer_planes_before_relaxing": "SiGe, SiGe at 2.0 Å", "on_the_relaxed_bare_face": "each element's outermost atom lies at a depth of 0.0 Å for Ge and 0.8 Å for Si", "note": "The lattice lengths are the unstrained crystal's, and the bare levels the strained film's.", "hse06_gap_eV": 1.01, "r2scan_rvv10_gap_without_spin_orbit_coupling_eV": 0.72, "spin_orbit_coupling_included": true, "bare_ionisation_energy_eV": 5.15, "bare_electron_affinity_eV": 4.14}, "fit": "4 cells of SiGe(110) on 3 of TbNiSb(110), with [1-10] along [1-1-2], in 84.6 Å² and 194 atoms; the film is strained by −1.1% and −1.1% in the plane and +0.8% along its normal", "values": {"valence_offset_eV": 0.09, "conduction_offset_eV": 0.65, "work_of_separation_J_per_m2": 2.03, "shortest_distance_across_A": 2.26, "interface_dipole_eV": 1.4, "alignment": "between types I and II, as the two valence edges are nearly level"}, "standard_errors": {}, "definitions": {"valence_offset_eV": "The film's valence edge less the substrate's.", "conduction_offset_eV": "The film's conduction edge less the substrate's.", "work_of_separation_J_per_m2": "The energy to part the interface into two relaxed slabs, with the film still strained.", "shortest_distance_across_A": "The shortest distance between an atom of the substrate and one of the film.", "interface_dipole_eV": "How far joining raises the film's levels against the substrate's, from where a common vacuum level puts them."}, "search": ["the learned potential PET-MAD, with D3's dispersion, relaxed 32 placings, and has a work of separation of 2.04 J/m² for this one", "TbNiSb ends, before relaxing and in one cell of its face, in TbNiSb, TbNiSb at 2.2 Å", "SiGe ends, before relaxing and in one cell of its face, in SiGe, SiGe at 2.0 Å", "the far face of SiGe, away from the interface, is capped with hydrogen, which the count of atoms includes", "the potential has no spin, and was given Y in place of Tb"], "other_endings": [], "bonding": "shortest distance across 2.26 Å (Si–Ni, the film's atom first); contacts within 1.17 times their covalent radii and 0.7 Å of both atoms' shortest: Si–Ni 3.5 per nm² at 2.26–2.46 Å, Ge–Ni 2.4 per nm² at 2.40–2.48 Å, Ge–Sb 2.4 per nm² at 2.73–2.88 Å, Ge–Tb 3.5 per nm² at 2.76–3.18 Å, Si–Sb 1.2 per nm² at 2.80 Å, Si–Tb 2.4 per nm² at 2.93–2.97 Å", "structure": {"cell_A": [[4.466, 6.316, 0.0], [-8.932, 6.316, 0.0], [0.0, 0.0, 60.48]], "symbols": "Tb Ni Sb Tb Ni Sb Tb Ni Sb Tb Ni Sb Tb Ni Sb Tb Ni Sb Tb Ni Sb Tb Ni Sb Tb Ni Sb Tb Ni Sb Tb Ni Sb Tb Ni Sb Tb Ni Sb Tb Ni Sb Tb Ni Sb Tb Ni Sb Tb Ni Sb Tb Ni Sb Tb Ni Sb Tb Ni Sb Tb Ni Sb Tb Ni Sb Tb Ni Sb Tb Ni Sb Tb Ni Sb Tb Ni Sb Tb Ni Sb Tb Ni Sb Tb Ni Sb Tb Ni Sb Ge Si Ge Si Ge Si Ge Si Ge Si Ge Si Ge Si Ge Si Ge Si Ge Si Ge Si Ge Si H H Ge Si Ge Si Ge Si Ge Si Ge Si Ge Si Ge Si Ge Si Ge Si Ge Si Ge Si Ge Si H H Ge Si Ge Si Ge Si Ge Si Ge Si Ge Si Ge Si Ge Si Ge Si Ge Si Ge Si Ge Si H H Ge Si Ge Si Ge Si Ge Si Ge Si Ge Si Ge Si Ge Si Ge Si Ge Si Ge Si Ge Si H H", "substrate_atoms": 90, "positions_from_the_learned_potential_A": [[-2.24, 9.52, 7.62], [-4.47, 7.83, 7.81], [-2.23, 6.38, 7.56], [-4.47, 6.31, 9.87], [-2.23, 11.03, 9.86], [-4.47, 9.49, 9.85], [-2.23, 9.47, 12.1], [-4.47, 7.89, 12.1], [-2.23, 6.32, 12.1], [-4.47, 6.32, 14.33], [-6.7, 4.74, 14.33], [-4.47, 9.47, 14.33], [-2.23, 9.47, 16.56], [-4.47, 7.89, 16.56], [-2.23, 6.32, 16.56], [-4.47, 6.32, 18.8], [-6.7, 4.74, 18.8], [-4.47, 9.47, 18.8], [-2.23, 9.47, 21.03], [-4.47, 7.89, 21.03], [-2.23, 6.32, 21.03], [-4.48, 6.32, 23.25], [-6.7, 4.75, 23.23], [-4.5, 9.47, 23.28], [-2.2, 9.46, 25.4], [-4.49, 7.87, 25.54], [-2.3, 6.31, 25.49], [-4.45, 6.38, 27.98], [-6.62, 4.75, 27.64], [-4.33, 9.52, 27.56], [2.23, 3.2, 7.62], [-0.0, 1.51, 7.81], [-6.7, 6.38, 7.56], [-4.47, 12.63, 9.87], [2.23, 4.71, 9.86], [-0.0, 3.17, 9.85], [-6.7, 9.47, 12.1], [0.0, 1.58, 12.1], [-6.7, 6.32, 12.1], [0.0, 0.0, 14.33], [2.23, 4.74, 14.33], [0.0, 3.16, 14.33], [2.23, 3.16, 16.56], [0.0, 1.58, 16.56], [-6.7, 6.32, 16.56], [0.0, 0.0, 18.8], [2.23, 4.74, 18.8], [0.0, 3.16, 18.8], [-6.7, 9.47, 21.03], [0.0, 1.58, 21.03], [-6.7, 6.32, 21.03], [-8.9, 6.32, 23.25], [2.24, 4.73, 23.26], [0.03, 3.16, 23.27], [2.23, 3.24, 25.6], [0.04, 1.59, 25.5], [-6.67, 6.33, 25.55], [4.37, 6.3, 27.78], [2.2, 4.07, 28.74], [-0.09, 3.11, 27.69], [-2.24, 3.2, 7.62], [-0.0, 7.83, 7.81], [2.23, 6.38, 7.56], [0.0, 6.31, 9.87], [-2.23, 4.71, 9.86], [-4.47, 3.17, 9.85], [-2.23, 3.16, 12.1], [0.0, 7.89, 12.1], [2.23, 6.32, 12.1], [0.0, 6.32, 14.33], [-2.23, 4.74, 14.33], [-0.0, 9.47, 14.33], [-2.23, 3.16, 16.56], [0.0, 7.89, 16.56], [2.23, 6.32, 16.56], [0.0, 6.32, 18.8], [-2.23, 4.74, 18.8], [-0.0, 9.47, 18.8], [-2.23, 3.16, 21.03], [0.0, 7.89, 21.03], [2.23, 6.32, 21.03], [-0.01, 6.31, 23.25], [-2.24, 4.75, 23.23], [-4.46, 3.16, 23.22], [-2.24, 3.16, 25.42], [-0.01, 7.9, 25.44], [2.25, 6.37, 25.41], [0.0, 6.23, 27.58], [-2.32, 4.77, 27.64], [-4.49, 3.19, 27.66], [-0.86, 8.83, 51.68], [-5.32, 4.87, 51.69], [-4.19, 8.82, 49.74], [0.26, 8.04, 49.74], [-0.84, 8.82, 47.77], [-3.09, 8.04, 47.77], [-4.19, 8.82, 45.8], [0.26, 8.03, 45.8], [-0.85, 8.82, 43.83], [-3.09, 8.03, 43.83], [0.27, 5.66, 41.86], [0.26, 8.03, 41.86], [-0.85, 8.82, 39.89], [-3.09, 8.03, 39.89], [-4.19, 8.82, 37.92], [0.26, 8.03, 37.92], [-0.85, 8.82, 35.94], [-3.09, 8.03, 35.94], [-4.12, 8.78, 33.94], [0.22, 8.1, 33.92], [-0.75, 8.86, 31.81], [-2.96, 7.98, 31.96], [-4.38, 8.7, 30.21], [0.58, 8.02, 29.91], [-0.12, 8.3, 52.92], [-6.05, 5.4, 52.88], [3.61, 5.67, 51.68], [-0.85, 1.72, 51.69], [0.27, 5.66, 49.74], [-4.21, 11.19, 49.74], [3.62, 5.66, 47.77], [1.38, 4.88, 47.77], [0.27, 5.66, 45.8], [-4.21, 11.19, 45.8], [3.62, 5.66, 43.83], [1.38, 4.88, 43.83], [-4.19, 8.82, 41.86], [-4.21, 11.19, 41.86], [3.62, 5.66, 39.89], [1.38, 4.88, 39.89], [0.27, 5.66, 37.92], [-4.21, 11.19, 37.92], [3.62, 5.66, 35.94], [1.38, 4.88, 35.94], [0.14, 5.72, 34.07], [-4.13, 11.16, 34.04], [3.56, 5.66, 32.24], [1.36, 4.86, 32.29], [0.67, 5.47, 30.15], [-4.86, 11.03, 30.16], [-4.58, 11.46, 52.92], [-1.59, 2.24, 52.88], [-3.09, 5.67, 51.68], [-3.08, 8.03, 51.69], [-6.43, 5.66, 49.74], [-1.97, 4.88, 49.74], [-3.08, 5.66, 47.77], [-5.32, 4.88, 47.77], [-6.43, 5.66, 45.8], [-1.97, 4.88, 45.8], [-3.08, 5.66, 43.83], [-5.32, 4.88, 43.83], [-1.96, 2.5, 41.86], [-1.97, 4.88, 41.86], [-3.08, 5.66, 39.89], [-5.32, 4.88, 39.89], [-6.43, 5.66, 37.92], [-1.97, 4.88, 37.92], [-3.08, 5.66, 35.94], [-5.32, 4.88, 35.94], [-6.35, 5.62, 33.91], [-2.08, 4.89, 33.91], [-3.08, 5.62, 31.82], [-5.44, 4.96, 31.74], [-6.89, 5.7, 29.81], [-1.8, 4.96, 29.83], [-2.35, 5.14, 52.92], [-3.82, 8.56, 52.88], [1.37, 2.51, 51.68], [1.38, 4.87, 51.69], [-1.96, 2.5, 49.74], [-6.44, 8.04, 49.74], [1.39, 2.5, 47.77], [-0.86, 1.72, 47.77], [-1.96, 2.5, 45.8], [-6.44, 8.03, 45.8], [1.39, 2.5, 43.83], [-0.86, 1.72, 43.83], [-6.43, 5.66, 41.86], [-6.44, 8.03, 41.86], [1.39, 2.5, 39.89], [-0.86, 1.72, 39.89], [-1.96, 2.5, 37.92], [-6.44, 8.03, 37.92], [1.39, 2.5, 35.94], [-0.86, 1.72, 35.94], [-1.99, 2.52, 33.99], [-6.37, 7.99, 34.01], [1.41, 2.49, 32.14], [-0.8, 1.7, 32.09], [-1.65, 2.56, 30.05], [-6.72, 8.27, 29.96], [-6.81, 8.3, 52.92], [0.65, 5.4, 52.88]], "relaxed_positions_A": [[-2.24, 9.52, 7.62], [-4.47, 7.83, 7.81], [-2.23, 6.38, 7.56], [-4.47, 6.31, 9.87], [-2.23, 11.03, 9.86], [-4.47, 9.49, 9.85], [-2.23, 9.47, 12.1], [-4.47, 7.89, 12.1], [-2.23, 6.32, 12.1], [-4.47, 6.32, 14.33], [-6.7, 4.74, 14.33], [-4.47, 9.47, 14.33], [-2.23, 9.47, 16.56], [-4.47, 7.89, 16.56], [-2.23, 6.32, 16.56], [-4.47, 6.32, 18.8], [-6.7, 4.74, 18.8], [-4.47, 9.47, 18.8], [-2.23, 9.47, 21.03], [-4.47, 7.89, 21.03], [-2.23, 6.32, 21.03], [-4.48, 6.33, 23.26], [-6.7, 4.76, 23.23], [-4.5, 9.48, 23.28], [-2.19, 9.46, 25.39], [-4.48, 7.9, 25.55], [-2.31, 6.32, 25.49], [-4.48, 6.37, 27.97], [-6.64, 4.74, 27.61], [-4.29, 9.52, 27.58], [2.23, 3.2, 7.62], [-0.0, 1.51, 7.81], [-6.7, 6.38, 7.56], [-4.47, 12.63, 9.87], [2.23, 4.71, 9.86], [-0.0, 3.17, 9.85], [-6.7, 9.47, 12.1], [0.0, 1.58, 12.1], [-6.7, 6.32, 12.1], [0.0, 0.0, 14.33], [2.23, 4.74, 14.33], [0.0, 3.16, 14.33], [2.23, 3.16, 16.56], [0.0, 1.58, 16.56], [-6.7, 6.32, 16.56], [0.0, 0.0, 18.8], [2.23, 4.74, 18.8], [0.0, 3.16, 18.8], [-6.7, 9.47, 21.03], [0.0, 1.58, 21.03], [-6.7, 6.32, 21.03], [-8.91, 6.33, 23.26], [2.24, 4.72, 23.26], [0.03, 3.17, 23.28], [2.23, 3.23, 25.62], [0.04, 1.61, 25.53], [-6.67, 6.34, 25.55], [4.45, 6.31, 27.8], [2.18, 4.06, 28.74], [-0.14, 3.13, 27.7], [-2.24, 3.2, 7.62], [-0.0, 7.83, 7.81], [2.23, 6.38, 7.56], [0.0, 6.31, 9.87], [-2.23, 4.71, 9.86], [-4.47, 3.17, 9.85], [-2.23, 3.16, 12.1], [0.0, 7.89, 12.1], [2.23, 6.32, 12.1], [0.0, 6.32, 14.33], [-2.23, 4.74, 14.33], [0.0, 9.47, 14.33], [-2.23, 3.16, 16.56], [0.0, 7.89, 16.56], [2.23, 6.32, 16.56], [0.0, 6.32, 18.8], [-2.23, 4.74, 18.8], [0.0, 9.47, 18.8], [-2.23, 3.16, 21.03], [0.0, 7.89, 21.03], [2.23, 6.32, 21.03], [-0.01, 6.32, 23.26], [-2.24, 4.75, 23.23], [-4.46, 3.17, 23.21], [-2.25, 3.17, 25.41], [-0.01, 7.93, 25.45], [2.26, 6.38, 25.42], [0.01, 6.24, 27.58], [-2.34, 4.79, 27.62], [-4.49, 3.21, 27.64], [-0.87, 8.8, 51.69], [-5.32, 4.85, 51.7], [-4.2, 8.79, 49.75], [0.26, 8.01, 49.75], [-0.85, 8.79, 47.78], [-3.09, 8.01, 47.78], [-4.2, 8.79, 45.81], [0.25, 8.01, 45.81], [-0.85, 8.79, 43.84], [-3.09, 8.01, 43.84], [0.27, 5.63, 41.87], [0.25, 8.01, 41.87], [-0.85, 8.79, 39.9], [-3.09, 8.01, 39.9], [-4.2, 8.79, 37.92], [0.25, 8.01, 37.92], [-0.85, 8.79, 35.95], [-3.09, 8.01, 35.95], [-4.12, 8.76, 33.94], [0.23, 8.06, 33.94], [-0.74, 8.82, 31.83], [-2.96, 7.94, 31.97], [-4.36, 8.66, 30.18], [0.57, 8.01, 29.91], [-0.12, 8.27, 52.93], [-6.06, 5.37, 52.89], [3.6, 5.64, 51.69], [-0.86, 1.69, 51.7], [0.27, 5.63, 49.75], [-4.21, 11.16, 49.75], [3.62, 5.63, 47.78], [1.37, 4.85, 47.78], [0.27, 5.63, 45.81], [-4.21, 11.16, 45.81], [3.62, 5.63, 43.84], [1.37, 4.85, 43.84], [-4.2, 8.79, 41.87], [-4.21, 11.16, 41.87], [3.62, 5.63, 39.9], [1.37, 4.85, 39.9], [0.27, 5.63, 37.92], [-4.21, 11.16, 37.92], [3.62, 5.63, 35.95], [1.37, 4.85, 35.95], [0.12, 5.68, 34.08], [-4.14, 11.13, 34.05], [3.53, 5.63, 32.25], [1.34, 4.82, 32.29], [0.66, 5.44, 30.14], [-4.9, 10.97, 30.19], [-4.59, 11.43, 52.93], [-1.59, 2.21, 52.89], [-3.1, 5.64, 51.69], [-3.09, 8.0, 51.7], [-6.43, 5.63, 49.75], [-1.98, 4.85, 49.75], [-3.08, 5.63, 47.78], [-5.33, 4.85, 47.78], [-6.43, 5.63, 45.81], [-1.98, 4.85, 45.81], [-3.08, 5.63, 43.84], [-5.33, 4.85, 43.84], [-1.97, 2.47, 41.87], [-1.98, 4.85, 41.87], [-3.08, 5.63, 39.9], [-5.33, 4.85, 39.9], [-6.43, 5.63, 37.92], [-1.98, 4.85, 37.92], [-3.08, 5.63, 35.95], [-5.33, 4.85, 35.95], [-6.36, 5.6, 33.92], [-2.1, 4.85, 33.93], [-3.08, 5.59, 31.82], [-5.46, 4.92, 31.76], [-6.91, 5.63, 29.82], [-1.82, 4.98, 29.81], [-2.35, 5.11, 52.93], [-3.82, 8.53, 52.89], [1.37, 2.48, 51.69], [1.38, 4.85, 51.7], [-1.96, 2.47, 49.75], [-6.44, 8.01, 49.75], [1.38, 2.47, 47.78], [-0.86, 1.69, 47.78], [-1.97, 2.47, 45.81], [-6.44, 8.01, 45.81], [1.38, 2.47, 43.84], [-0.86, 1.69, 43.84], [-6.43, 5.63, 41.87], [-6.44, 8.01, 41.87], [1.38, 2.47, 39.9], [-0.86, 1.69, 39.9], [-1.97, 2.47, 37.92], [-6.44, 8.01, 37.92], [1.38, 2.47, 35.95], [-0.86, 1.69, 35.95], [-1.99, 2.49, 34.0], [-6.37, 7.97, 34.02], [1.43, 2.44, 32.12], [-0.8, 1.67, 32.11], [-1.67, 2.59, 30.08], [-6.72, 8.21, 29.92], [-6.82, 8.27, 52.93], [0.64, 5.37, 52.89]], "largest_force_eV_per_A": 0.028}, "notes_on_the_results": {"warnings": ["Alone, the slab of SiGe has states deep in its gap, as a face that isn't fully reconstructed does. Its bare levels, the dipole and the work may therefore be far from a real surface's, and so may the line-up where the crystals hardly bond.", "The joined cell has next to no gap in r²SCAN, so the offsets depend on how the states there are filled.", "The joined cell has rearranged, moving an atom of Ni in TbNiSb by 1.2 Å, and another search could end elsewhere."]}, "run_times": ["structure search with the learned potential PET-MAD and D3 (194 atoms): 360 s on 16 vCPUs (AMD EPYC).", "r²SCAN+rVV10 potentials and edges of a bulk crystal in our DFT code, 2 runs (2 to 3 atoms): 3 to 6 s each on 16 vCPUs (AMD EPYC).", "HSE06 band edges of a bulk crystal in our DFT code (3 atoms): 18 s on 16 vCPUs (AMD EPYC).", "HSE06 band edges of a bulk crystal in our DFT code (2 atoms): 4 s on 16 vCPUs (AMD EPYC).", "r²SCAN+rVV10 relaxation of a slab in our DFT code, 3 runs (90 to 194 atoms): 107 to 947 s each on 16 vCPUs (AMD EPYC, Intel Xeon).", "r²SCAN+rVV10 single point of a slab in our DFT code, 3 runs (90 to 194 atoms): 58 to 442 s each on 16 vCPUs (AMD EPYC)."]}